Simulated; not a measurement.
{"series": "Wet etching by F⁻, with 3 further water molecules: Si(OH)₃ bound to a larger piece of Si or SiGe", "what_changes": "the group that leaves", "about": "These values are gathered from the members' own records, and the series may have further members that aren't given here. A pair of members is compared in the methods that have both. The methods disagree on it if two put it in opposite orders, each by more than any stated margin, and it's otherwise too close to tell if one is within that margin. Signs are counted likewise. A percentage is null where the mean size is within the margin. Agreement between methods doesn't show that they're right.", "quantities": [{"quantity": "the free-energy barrier at 25 °C, in kJ/mol, as the largest rise from the separate reactants, their complex or an intermediate", "methods_and_checks": ["Each cluster is a free molecule, whose name gives the bond that breaks after a dash, or as atoms 1 and 2 of its SMILES, and one step's rate isn't a film's etch rate. The functionals' values are def2-TZVPD single points by PySCF 2.15.1, in SMD water unless another continuum is named, on B3LYP-D4's structures, which a learned potential proposed, and with B3LYP-D4's vibrations. Any CCSD(T) is Psi4 1.11's DLPNO, with MP2's correction to the basis limit and ωB97M-V's solvation. The separate reactants are the cluster alone, and the etchant with its waters, each at 1 mol/L but for water, which is pure. Every method's barrier is along the path whose top is the lowest found by ωB97M-V, though it may start from a minimum beside that path, and every method's highest free energy is on that same path, which needn't be the lowest by the other methods. These calculations missed their check against measurements. ωB97M-V's barriers are 13 kJ/mol (17%) off on average for molecules in water, and order 49 of 53 clearly different pairs rightly, but its differences are about as far off as the measured ones are large. Against films' etch rates it's 27 kJ/mol (30%) off for Si, Ge and their compounds, and 44 (54%) too low for metals' oxides. It orders only 24 of 35 clear pairs of films rightly, and wrongly makes nitride faster than silica in dilute HF, and Ge slower than Si in H₂O₂."], "members": [{"member": "Si(OH)₃–SiH₃", "note": "Associative.", "ωB97M-V": 46.8, "PBE0-D3(BJ)": 51.3, "r²SCAN-D4": 46.4, "LC-ωPBE-D3(BJ)": 71.0, "CCSD(T)": 55.3, "ωB97M-V in C-PCM": 39.3}, {"member": "Si(OH)₃–SiH₂SiH₃", "note": "Associative.", "ωB97M-V": 39.1, "PBE0-D3(BJ)": 43.9, "r²SCAN-D4": 36.1, "LC-ωPBE-D3(BJ)": 60.8, "CCSD(T)": 47.8, "ωB97M-V in C-PCM": 37.5}, {"member": "Si(OH)₃–SiH(SiH₃)₂", "note": "Associative.", "ωB97M-V": 37.4, "PBE0-D3(BJ)": 44.3, "r²SCAN-D4": 35.2, "LC-ωPBE-D3(BJ)": 51.3, "ωB97M-V in C-PCM": 35.0}, {"member": "Si(OH)₃–Si(SiH₃)₃", "note": "Associative. Its record lists a doubt.", "ωB97M-V": 40.8, "PBE0-D3(BJ)": 47.3, "r²SCAN-D4": 38.6, "LC-ωPBE-D3(BJ)": 51.3, "ωB97M-V in C-PCM": 39.4}, {"member": "Si(OH)₃–Si(SiH₃)₂GeH₃", "note": "Associative.", "ωB97M-V": 36.5, "PBE0-D3(BJ)": 43.9, "r²SCAN-D4": 36.7, "LC-ωPBE-D3(BJ)": 52.2, "ωB97M-V in C-PCM": 42.6}, {"member": "Si(OH)₃–Si(SiH₃)(GeH₃)₂", "note": "Associative.", "ωB97M-V": 36.4, "PBE0-D3(BJ)": 44.0, "r²SCAN-D4": 36.6, "LC-ωPBE-D3(BJ)": 49.9, "ωB97M-V in C-PCM": 42.1}, {"member": "Si(OH)₃–Si(GeH₃)₃", "note": "Associative.", "ωB97M-V": 40.4, "PBE0-D3(BJ)": 46.5, "r²SCAN-D4": 38.7, "LC-ωPBE-D3(BJ)": 56.1, "ωB97M-V in C-PCM": 40.0}, {"member": "Si(OH)₃–Ge(SiH₃)₃", "note": "Associative.", "ωB97M-V": 37.2, "PBE0-D3(BJ)": 43.3, "r²SCAN-D4": 36.1, "LC-ωPBE-D3(BJ)": 45.7, "ωB97M-V in C-PCM": 39.4}, {"member": "Si(OH)₃–Ge(GeH₃)₃", "note": "Associative.", "ωB97M-V": 38.0, "PBE0-D3(BJ)": 45.5, "r²SCAN-D4": 38.3, "LC-ωPBE-D3(BJ)": 47.2, "ωB97M-V in C-PCM": 40.3}], "agreement": {"margin": 4.0, "all methods": {"on_each_member's_sign": {"agree": 9, "disagree": 0}, "on_each_pair's_order": {"agree": 1, "disagree": 4, "too_close_to_tell": 31}}, "PBE0-D3(BJ) against ωB97M-V": {"on_each_member's_sign": {"agree": 9, "disagree": 0}, "on_each_pair's_order": {"agree": 7, "disagree": 0, "too_close_to_tell": 29}, "mean_difference": 6.38, "mean_absolute_difference_as_percent_of_the_mean_size": 16.3, "mean_absolute_difference_in_changes_between_members_as_percent_of_their_mean_size": null}, "r²SCAN-D4 against ωB97M-V": {"on_each_member's_sign": {"agree": 9, "disagree": 0}, "on_each_pair's_order": {"agree": 8, "disagree": 0, "too_close_to_tell": 28}, "mean_difference": -1.1, "mean_absolute_difference_as_percent_of_the_mean_size": 3.2, "mean_absolute_difference_in_changes_between_members_as_percent_of_their_mean_size": null}, "LC-ωPBE-D3(BJ) against ωB97M-V": {"on_each_member's_sign": {"agree": 9, "disagree": 0}, "on_each_pair's_order": {"agree": 8, "disagree": 0, "too_close_to_tell": 28}, "mean_difference": 14.8, "mean_absolute_difference_as_percent_of_the_mean_size": 37.7, "mean_absolute_difference_in_changes_between_members_as_percent_of_their_mean_size": null}, "ωB97M-V in C-PCM against ωB97M-V": {"on_each_member's_sign": {"agree": 9, "disagree": 0}, "on_each_pair's_order": {"agree": 1, "disagree": 0, "too_close_to_tell": 35}, "mean_difference": 0.333, "mean_absolute_difference_as_percent_of_the_mean_size": 8.4, "mean_absolute_difference_in_changes_between_members_as_percent_of_their_mean_size": null}, "CCSD(T) against ωB97M-V": {"on_each_member's_sign": {"agree": 2, "disagree": 0}, "on_each_pair's_order": {"agree": 1, "disagree": 0}, "mean_difference": 8.6, "mean_absolute_difference_as_percent_of_the_mean_size": 20.0, "mean_absolute_difference_in_changes_between_members_as_percent_of_their_mean_size": 2.6}}}, {"quantity": "the path's highest free energy above the separate reactants at 25 °C, in kJ/mol", "methods_and_checks": ["Each cluster is a free molecule, whose name gives the bond that breaks after a dash, or as atoms 1 and 2 of its SMILES, and one step's rate isn't a film's etch rate. The functionals' values are def2-TZVPD single points by PySCF 2.15.1, in SMD water unless another continuum is named, on B3LYP-D4's structures, which a learned potential proposed, and with B3LYP-D4's vibrations. Any CCSD(T) is Psi4 1.11's DLPNO, with MP2's correction to the basis limit and ωB97M-V's solvation. The separate reactants are the cluster alone, and the etchant with its waters, each at 1 mol/L but for water, which is pure. Every method's barrier is along the path whose top is the lowest found by ωB97M-V, though it may start from a minimum beside that path, and every method's highest free energy is on that same path, which needn't be the lowest by the other methods. These calculations missed their check against measurements. ωB97M-V's barriers are 13 kJ/mol (17%) off on average for molecules in water, and order 49 of 53 clearly different pairs rightly, but its differences are about as far off as the measured ones are large. Against films' etch rates it's 27 kJ/mol (30%) off for Si, Ge and their compounds, and 44 (54%) too low for metals' oxides. It orders only 24 of 35 clear pairs of films rightly, and wrongly makes nitride faster than silica in dilute HF, and Ge slower than Si in H₂O₂."], "members": [{"member": "Si(OH)₃–SiH₃", "ωB97M-V": 46.8, "PBE0-D3(BJ)": 51.3, "r²SCAN-D4": 46.4, "LC-ωPBE-D3(BJ)": 71.0, "CCSD(T)": 55.3, "ωB97M-V in C-PCM": 39.3}, {"member": "Si(OH)₃–SiH₂SiH₃", "ωB97M-V": 39.1, "PBE0-D3(BJ)": 43.9, "r²SCAN-D4": 36.1, "LC-ωPBE-D3(BJ)": 60.8, "CCSD(T)": 47.8, "ωB97M-V in C-PCM": 37.5}, {"member": "Si(OH)₃–SiH(SiH₃)₂", "ωB97M-V": 37.4, "PBE0-D3(BJ)": 44.3, "r²SCAN-D4": 35.2, "LC-ωPBE-D3(BJ)": 51.3, "ωB97M-V in C-PCM": 35.0}, {"member": "Si(OH)₃–Si(SiH₃)₃", "ωB97M-V": 40.8, "PBE0-D3(BJ)": 47.3, "r²SCAN-D4": 38.6, "LC-ωPBE-D3(BJ)": 51.3, "ωB97M-V in C-PCM": 39.4}, {"member": "Si(OH)₃–Si(SiH₃)₂GeH₃", "ωB97M-V": 36.5, "PBE0-D3(BJ)": 43.9, "r²SCAN-D4": 36.7, "LC-ωPBE-D3(BJ)": 52.2, "ωB97M-V in C-PCM": 42.6}, {"member": "Si(OH)₃–Si(SiH₃)(GeH₃)₂", "ωB97M-V": 36.4, "PBE0-D3(BJ)": 44.0, "r²SCAN-D4": 36.6, "LC-ωPBE-D3(BJ)": 49.9, "ωB97M-V in C-PCM": 42.1}, {"member": "Si(OH)₃–Si(GeH₃)₃", "ωB97M-V": 40.4, "PBE0-D3(BJ)": 46.5, "r²SCAN-D4": 38.7, "LC-ωPBE-D3(BJ)": 56.1, "ωB97M-V in C-PCM": 40.0}, {"member": "Si(OH)₃–Ge(SiH₃)₃", "ωB97M-V": 37.2, "PBE0-D3(BJ)": 43.3, "r²SCAN-D4": 36.1, "LC-ωPBE-D3(BJ)": 45.7, "ωB97M-V in C-PCM": 39.4}, {"member": "Si(OH)₃–Ge(GeH₃)₃", "ωB97M-V": 38.0, "PBE0-D3(BJ)": 45.5, "r²SCAN-D4": 38.3, "LC-ωPBE-D3(BJ)": 47.2, "ωB97M-V in C-PCM": 40.3}], "agreement": {"margin": 4.0, "all methods": {"on_each_member's_sign": {"agree": 9, "disagree": 0}, "on_each_pair's_order": {"agree": 1, "disagree": 4, "too_close_to_tell": 31}}, "PBE0-D3(BJ) against ωB97M-V": {"on_each_member's_sign": {"agree": 9, "disagree": 0}, "on_each_pair's_order": {"agree": 7, "disagree": 0, "too_close_to_tell": 29}, "mean_difference": 6.38, "mean_absolute_difference_as_percent_of_the_mean_size": 16.3, "mean_absolute_difference_in_changes_between_members_as_percent_of_their_mean_size": null}, "r²SCAN-D4 against ωB97M-V": {"on_each_member's_sign": {"agree": 9, "disagree": 0}, "on_each_pair's_order": {"agree": 8, "disagree": 0, "too_close_to_tell": 28}, "mean_difference": -1.1, "mean_absolute_difference_as_percent_of_the_mean_size": 3.2, "mean_absolute_difference_in_changes_between_members_as_percent_of_their_mean_size": null}, "LC-ωPBE-D3(BJ) against ωB97M-V": {"on_each_member's_sign": {"agree": 9, "disagree": 0}, "on_each_pair's_order": {"agree": 8, "disagree": 0, "too_close_to_tell": 28}, "mean_difference": 14.8, "mean_absolute_difference_as_percent_of_the_mean_size": 37.7, "mean_absolute_difference_in_changes_between_members_as_percent_of_their_mean_size": null}, "ωB97M-V in C-PCM against ωB97M-V": {"on_each_member's_sign": {"agree": 9, "disagree": 0}, "on_each_pair's_order": {"agree": 1, "disagree": 0, "too_close_to_tell": 35}, "mean_difference": 0.333, "mean_absolute_difference_as_percent_of_the_mean_size": 8.4, "mean_absolute_difference_in_changes_between_members_as_percent_of_their_mean_size": null}, "CCSD(T) against ωB97M-V": {"on_each_member's_sign": {"agree": 2, "disagree": 0}, "on_each_pair's_order": {"agree": 1, "disagree": 0}, "mean_difference": 8.6, "mean_absolute_difference_as_percent_of_the_mean_size": 20.0, "mean_absolute_difference_in_changes_between_members_as_percent_of_their_mean_size": 2.6}}}]}